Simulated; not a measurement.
{"series": "Reactions of TaCl5 in the gas: abstraction at Ta–Cl", "what_changes": "the other molecule", "about": "These values are gathered from the members' own records, and the series may have further members that aren't given here. A pair of members is compared in the methods that have both. The methods disagree on it if two put it in opposite orders, each by more than any stated margin, and it's otherwise too close to tell if one is within that margin. Signs are counted likewise. A percentage is null where the mean size is within the margin. Agreement between methods doesn't show that they're right.", "quantities": [{"quantity": "the reaction's enthalpy at 298 K, in kJ/mol", "methods_and_checks": ["Single points in def2-TZVPD in PySCF, on ωB97X-D3(BJ) structures (or in a few cases ωB97X-V's) that the learned potential OrbMol-v2 proposed, with harmonic thermal terms. Each is one reaction of free molecules in the gas, which was listed by rule, and the pair may react faster in another way. Against measurements on small molecules, ωB97M-V missed three of our five marks. Its reaction enthalpies are off by 7 kJ/mol on average (8%) in 27 cases with no transition metal, which passed, and by 20 (24%) in 14 with one, which missed. Its 16 rates of abstraction are off threefold on average, which passed. Its 12 other rates are off twentyfold, and their changes between like cases by 106%, which missed. The worst are its only two of transition metals: Ti(NMe2)4 with NH3 is ten million times too slow, for no known reason, and Fe(CO)4 with H2, which changes spin, 20,000 times too fast. Its 20 activation energies are off by 7 kJ/mol (42%), which missed. In that order CCSD(T), which lacks that Ti case, is off by 6%, 16%, elevenfold, eightfold and 21%. Four more cases have no calculated rate. Nearly all the rates are of silanes and germanes, and none is of Mo, W, Ru, Rh or Ir, nor of an exchange between centres, a silylation, an addition to an oxo or a transfer of O."], "members": [{"member": "TaCl5 + CH3 → TaCl4 + CH3Cl", "note": "Its own record has doubts.", "ωB97M-V": -13.5, "PW6B95-D3(BJ)": -0.6, "PBE0-D3(BJ)": -0.2, "r²SCAN-D4": 29.1}, {"member": "TaCl5 + GeH3 → TaCl4 + GeH3Cl", "note": "Its own record has doubts.", "ωB97M-V": -66.6, "PW6B95-D3(BJ)": -54.9, "PBE0-D3(BJ)": -54.5, "r²SCAN-D4": -36.8}, {"member": "TaCl5 + H → TaCl4 + HCl", "note": "Its own record has doubts.", "ωB97M-V": -89.8, "PW6B95-D3(BJ)": -74.6, "PBE0-D3(BJ)": -72.3, "r²SCAN-D4": -61.9}, {"member": "TaCl5 + SiCl3 → TaCl4 + SiCl4", "note": "Its own record has doubts.", "ωB97M-V": -122.7, "PW6B95-D3(BJ)": -95.9, "PBE0-D3(BJ)": -95.8, "r²SCAN-D4": -79.0}, {"member": "TaCl5 + SiH3 → TaCl4 + SiH3Cl", "note": "Its own record has doubts.", "ωB97M-V": -120.2, "PW6B95-D3(BJ)": -100.5, "PBE0-D3(BJ)": -96.4, "r²SCAN-D4": -79.3}], "agreement": {"margin": 4.0, "all methods": {"on_each_member's_sign": {"agree": 4, "disagree": 1}, "on_each_pair's_order": {"agree": 9, "disagree": 0, "too_close_to_tell": 1}}, "PW6B95-D3(BJ) against ωB97M-V": {"on_each_member's_sign": {"agree": 4, "disagree": 0, "too_close_to_tell": 1}, "on_each_pair's_order": {"agree": 9, "disagree": 0, "too_close_to_tell": 1}, "mean_difference": 17.3, "mean_absolute_difference_as_percent_of_the_mean_size": 20.9, "mean_absolute_difference_in_changes_between_members_as_percent_of_their_mean_size": 13.6}, "PBE0-D3(BJ) against ωB97M-V": {"on_each_member's_sign": {"agree": 4, "disagree": 0, "too_close_to_tell": 1}, "on_each_pair's_order": {"agree": 9, "disagree": 0, "too_close_to_tell": 1}, "mean_difference": 18.7, "mean_absolute_difference_as_percent_of_the_mean_size": 22.7, "mean_absolute_difference_in_changes_between_members_as_percent_of_their_mean_size": 14.7}, "r²SCAN-D4 against ωB97M-V": {"on_each_member's_sign": {"agree": 4, "disagree": 1}, "on_each_pair's_order": {"agree": 9, "disagree": 0, "too_close_to_tell": 1}, "mean_difference": 37.0, "mean_absolute_difference_as_percent_of_the_mean_size": 44.8, "mean_absolute_difference_in_changes_between_members_as_percent_of_their_mean_size": 16.3}}}, {"quantity": "the enthalpy of the fastest path's highest saddle over the free reactants at 298 K, in kJ/mol", "methods_and_checks": ["Single points in def2-TZVPD in PySCF, on ωB97X-D3(BJ) structures (or in a few cases ωB97X-V's) that the learned potential OrbMol-v2 proposed, with harmonic thermal terms. Each is one reaction of free molecules in the gas, which was listed by rule, and the pair may react faster in another way. Against measurements on small molecules, ωB97M-V missed three of our five marks. Its reaction enthalpies are off by 7 kJ/mol on average (8%) in 27 cases with no transition metal, which passed, and by 20 (24%) in 14 with one, which missed. Its 16 rates of abstraction are off threefold on average, which passed. Its 12 other rates are off twentyfold, and their changes between like cases by 106%, which missed. The worst are its only two of transition metals: Ti(NMe2)4 with NH3 is ten million times too slow, for no known reason, and Fe(CO)4 with H2, which changes spin, 20,000 times too fast. Its 20 activation energies are off by 7 kJ/mol (42%), which missed. In that order CCSD(T), which lacks that Ti case, is off by 6%, 16%, elevenfold, eightfold and 21%. Four more cases have no calculated rate. Nearly all the rates are of silanes and germanes, and none is of Mo, W, Ru, Rh or Ir, nor of an exchange between centres, a silylation, an addition to an oxo or a transfer of O."], "members": [{"member": "TaCl5 + CH3 → TaCl4 + CH3Cl", "note": "Its own record has doubts.", "ωB97M-V": 42.9, "PW6B95-D3(BJ)": 26.6, "PBE0-D3(BJ)": 25.8, "r²SCAN-D4": 25.3}, {"member": "TaCl5 + GeH3 → TaCl4 + GeH3Cl", "note": "Its own record has doubts.", "ωB97M-V": -25.5, "PW6B95-D3(BJ)": -37.4, "PBE0-D3(BJ)": -34.6, "r²SCAN-D4": -27.3}], "agreement": {"margin": 4.0, "all methods": {"on_each_member's_sign": {"agree": 2, "disagree": 0}, "on_each_pair's_order": {"agree": 1, "disagree": 0}}, "PW6B95-D3(BJ) against ωB97M-V": {"on_each_member's_sign": {"agree": 2, "disagree": 0}, "on_each_pair's_order": {"agree": 1, "disagree": 0}, "mean_difference": -14.1, "mean_absolute_difference_as_percent_of_the_mean_size": 41.2, "mean_absolute_difference_in_changes_between_members_as_percent_of_their_mean_size": 6.4}, "PBE0-D3(BJ) against ωB97M-V": {"on_each_member's_sign": {"agree": 2, "disagree": 0}, "on_each_pair's_order": {"agree": 1, "disagree": 0}, "mean_difference": -13.1, "mean_absolute_difference_as_percent_of_the_mean_size": 38.3, "mean_absolute_difference_in_changes_between_members_as_percent_of_their_mean_size": 11.7}, "r²SCAN-D4 against ωB97M-V": {"on_each_member's_sign": {"agree": 2, "disagree": 0}, "on_each_pair's_order": {"agree": 1, "disagree": 0}, "mean_difference": -9.7, "mean_absolute_difference_as_percent_of_the_mean_size": 28.4, "mean_absolute_difference_in_changes_between_members_as_percent_of_their_mean_size": 23.1}}}]}